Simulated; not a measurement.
{"formula": "Y7Fe2Se2", "space_group": "Imm2", "property": "altermagnetism and spin splitting", "method": {"name": "r²SCAN", "program": "dft", "known_error": "Its classing of a given order agreed with a second analysis for all 137 antiferromagnets in our tests, so it is as sure as the calculated order and structure."}, "notes": ["The remaining notes are on the crystal's structure and ground state.", "r²SCAN can give a metal moments that are too large, or that the real one lacks, and can choose the wrong order."], "structure": {"cell": {"a": 3.934, "b": 15.248, "c": 9.273}, "sites": [["Y", "2a", 0, 0, 0], ["Y", "4d", 0, 0.1235, 0.4031], ["Y", "4d", 0, 0.3139, 0.6174], ["Y", "4d", 0, 0.3625, 0.2472], ["Fe", "4d", 0, 0.2377, 0.9179], ["Se", "2a", 0, 0, 0.6537], ["Se", "2b", 0, 0.5, 0.748]], "relaxed_in": "r²SCAN", "starting_structure": "a guess, made by putting other elements into a known structure and scaling its cell"}, "values": {"is_altermagnet": false, "largest_spin_moment_within_a_sphere_μB": 2.52, "best_other_order_less_best_altermagnet_meV_per_magnetic_atom": -10}, "ground_state": {"method": "r²SCAN", "program": "dft", "energy_above_hull_meV_per_atom": 75, "magnetic_order": "antiferromagnetic"}, "notes_on_the_results": {"notes": ["In the calculated order, spins are parallel out to 3.93 Å, and opposed in all of the Fe–Fe pairs at 5.05 Å and in none at 7.25 Å. The real crystal's pattern can be another.", "It isn't an altermagnet, since a translation takes one spin's atoms to the other's, which makes the two spins' bands the same at every k-point. Of the orders that were searched, the best altermagnet lies 10 meV per Fe higher. That compares the best order of each sort on the structure and k-points of the search's rougher runs, and so leaves out what each gains by relaxing. The two oppose about the same shares of the near pairs of spins, so a list of orders by those shares may show them as one."]}}